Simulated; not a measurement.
{"material": "Pnnm PtGe₂(010) on I4mm BaSrTi₂O₆(110) [perovskite (100)]", "family": "metals on semiconductors and insulators", "design": {"substrate": "BaSrTi2O6", "film": "PtGe2", "fit": 1}, "method": "One abrupt interface between two stoichiometric slabs in vacuum, at 0 K, with the film strained to the substrate. Indices are on the axes of each space group's standard setting. Each crystal was relaxed beforehand in r²SCAN+rVV10 in VASP. The learned potential PET-MAD ranked its faces and endings, and with D3 chose the arrangement, and but for magnetic metals and some other magnets set the film's thinning and inner displacements and each slab's far face, which DFT holds as they are. r²SCAN+rVV10 in our DFT code (PAW, 480 eV, dipole correction) relaxed up to 6 Å on each side of the interface, and the same atoms of each slab alone, for up to three pairs of endings. The values are those of the pair with the highest work of separation less the cost of its two cuts, which is the potential's less what the bare slabs gain in DFT. Band edges are those of the unstrained bulk crystals in HSE06, plus any spin–orbit shift from r²SCAN in VASP, lined up by the atoms' potentials in each slab's middle, and followed to the interface along any field there.", "check_against_measurements": {"summary": "The barriers were compared with published measurements on 249 pairs, whatever face was measured and with a pair's two barriers related by its measured gap, and were 0.45 eV off for electrons and 0.53 for holes (root mean square), with the largest misses on wide gaps. Their differences between two substrates under one metal beat predicting none, though for electrons only narrowly without the gaps of over 5 eV, but those between two metals on one substrate didn't: they were 0.44 eV off against 0.38, though 70% of those measured at 0.2 eV or more had the right sign. The works were compared with those of 62 pairs, mostly from liquid drops on ceramics or glass and then raised by 28% (the median by which the solid metals' calculated surface energies exceed their liquids' measured surface tensions), and were 0.76 J/m² too high on average, most of all on nitrides, SiC and diamond, and their differences were worse than predicting none (1.04 against 0.54 J/m²). The dipole is unchecked. Where two metals' barriers were calculated to differ by 0.65 eV or more, the measured difference was typically a third of that, so a ranking of metals is the calculation's, and may not hold in real contacts. The 25 electron barriers that were calculated at 0.6 eV or less, with 1.5 eV or more for holes, were 0.5 eV too low on average. About a fifth of the library was added after this comparison: most of its magnets, ordered alloys and semimetals, every crystal of over 24 atoms, and those with Pr, Nd or a noble gas. Eleven electron barriers with those metals, seven of them Cr's, were then 0.77 eV off, or 0.43 without Cr on BN, which was 2.2 eV too low. Three more were stopped unfinished.", "properties": {"electron barrier": {"bar": "missed, with an error in a change of substrate of 0.63 eV, against a bar of 0.40 and 1.31 for predicting no change", "least_change_taken_as_resolved": "0.65 eV"}, "hole barrier": {"bar": "missed, with an error in a change of substrate of 0.80 eV, against a bar of 0.40 and 1.71 for predicting no change", "least_change_taken_as_resolved": "0.8 eV"}}, "failed": {"a barrier's change between two metals on one substrate": "an error of 0.44 eV, against a bar of 0.40 and 0.38 for predicting no change", "work of separation": "an error in a change of 1.04 J/m², against a bar of 0.45 and 0.54 for predicting no change"}}, "known_limit": "Against measurements of liquid metals on crystals with a gap, this method's works of separation did worse than predicting no change. They are those of ideal, clean faces, and can be many times the measured ones, above all on diamond, SiC and nitrides. Our DFT code often warns that a k-mesh, which is shifted off Γ, lacks the crystal's symmetry. For 107 bulk crystals with that warning, the HSE06 gaps were within 0.1 eV of VASP's. Its effect on the slabs is untested.", "warnings": ["BaSrTi₂O₆ is a small ordered cell, which stands for a crystal whose mixed atoms are usually disordered. Its gap and band edges may differ from a random one's by a few tenths of an eV.", "Nothing tests how far the two crystals would react in time, or whether this interface could be grown. Other faces, endings or oxygen contents can give very different values."], "caution": "Some of these results are doubtful; see the notes after them.", "substrate": {"formula": "BaSrTi2O6", "space_group": "I4mm", "lattice_lengths_A": [5.577, 5.577, 7.928], "face": "(110)", "cells_in_the_ending": 1, "outer_planes_before_relaxing": "Ti₂O₄, BaSrO₂ at 2.0 Å", "on_the_relaxed_bare_face": "each element's outermost atom lies at a depth of 0.0 Å for O, 0.1 Å for Ti, 1.8 Å for Sr and 1.9 Å for Ba", "hse06_gap_eV": 3.31, "r2scan_rvv10_gap_without_spin_orbit_coupling_eV": 2.23, "spin_orbit_coupling_included": true, "bare_ionisation_energy_eV": 7.32, "bare_electron_affinity_eV": 4.01}, "film": {"formula": "PtGe2", "space_group": "Pnnm", "lattice_lengths_A": [5.759, 6.216, 2.939], "face": "(010)", "cells_in_the_ending": 1, "outer_planes_before_relaxing": "Ge, Pt at 0.8 Å, Ge at 1.6 Å", "on_the_relaxed_bare_face": "each element's outermost atom lies at a depth of 0.0 Å for Ge and 1.1 Å for Pt", "note": "The lattice lengths are the unstrained crystal's, and the bare levels the strained film's.", "bare_work_function_eV": 4.95}, "fit": "2 cells of PtGe₂(010) on 1 of BaSrTi₂O₆(110), with [100] along [1-11], in 31.3 Å² and 74 atoms; the film is strained by −2.9% and −4.9% in the plane and +3.0% along its normal", "values": {"electron_barrier_eV": 0.13, "hole_barrier_eV": 3.17, "work_of_separation_J_per_m2": 1.12, "shortest_distance_across_A": 1.88, "interface_dipole_eV": 0.8}, "standard_errors": {"electron_barrier_eV": 0.2, "hole_barrier_eV": 0.2, "interface_dipole_eV": 0.2}, "definitions": {"electron_barrier_eV": "The substrate's conduction edge less the Fermi level.", "hole_barrier_eV": "The Fermi level less the substrate's valence edge.", "work_of_separation_J_per_m2": "The energy to part the interface into two relaxed slabs, with the film still strained.", "shortest_distance_across_A": "The shortest distance between an atom of the substrate and one of the film.", "interface_dipole_eV": "How far joining raises the film's levels against the substrate's, from where a common vacuum level puts them.", "standard_errors": "Rough allowances for tied endings, a field in a slab, charge in r²SCAN's bands or a semimetal's gap on the k-mesh. They aren't statistical, and leave out the method's own error."}, "search": ["the learned potential PET-MAD, with D3's dispersion, relaxed 32 placings of 2 pairs of endings, and has a work of separation of 1.17 J/m² for this one", "BaSrTi₂O₆ ends, before relaxing and in one cell of its face, in Ti₂O₄, BaSrO₂ at 2.0 Å", "PtGe₂ ends, before relaxing and in one cell of its face, in Ge, Pt at 0.8 Å, Ge at 1.6 Å", "BaSrTi₂O₆'s indices are on its ordered cell's axes, and its (110) is the (100) face of its parent perovskite"], "other_endings": ["in the same DFT with BaSrTi₂O₆ ending in BaSrO₂, Ti₂O₄ at 2.0 Å, which ranks 0.21 J/m² behind: electron barrier 0.18 eV, hole barrier 3.13 eV, dipole +3.90 eV and work of separation 0.92 J/m², with a bare ionisation energy of 4.18 eV for BaSrTi₂O₆ and Ge–O nearest across (its joined cell's furthest atom, of O, moved 0.36 Å; less sure, for charge in r²SCAN's own bands)"], "bonding": "shortest distance across 1.88 Å (Ge–O, the film's atom first); contacts within 1.17 times their covalent radii and 0.7 Å of both atoms' shortest: Ge–O 6.4 per nm² at 1.88–1.89 Å, Pt–Ti 3.2 per nm² at 2.84 Å", "structure": {"cell_A": [[5.592, 0.0, 0.0], [-0.029, 5.591, 0.0], [0.0, 0.0, 44.8]], "symbols": "Ba Sr O O O Ti Ti O O O Ba Sr O O O Ti Ti O O O Ba Sr O O O Ti Ti O O O Ba Sr O O O Ti Ti O O O Ba Sr O O O Ti Ti O O O Ge Pt Ge Ge Pt Ge Ge Pt Ge Ge Pt Ge Ge Pt Ge Ge Pt Ge Ge Pt Ge Ge Pt Ge", "substrate_atoms": 50, "positions_from_the_learned_potential_A": [[2.77, 2.82, 6.82], [0.0, 0.01, 7.11], [2.72, 0.03, 6.83], [5.54, 2.87, 6.83], [1.34, 4.23, 8.77], [2.79, 0.01, 8.73], [-0.01, 2.8, 8.73], [4.12, 4.24, 8.75], [1.35, 1.45, 8.76], [4.15, 1.43, 8.74], [5.57, 0.02, 10.78], [2.78, 2.81, 10.78], [5.51, 2.84, 10.76], [2.75, 0.06, 10.76], [4.13, 1.45, 12.71], [-0.01, 2.79, 12.71], [2.77, 5.59, 12.71], [1.33, 1.46, 12.71], [4.11, 4.25, 12.71], [1.32, 4.25, 12.72], [2.76, 2.82, 14.69], [5.58, 0.01, 14.69], [2.74, 0.05, 14.69], [5.53, 2.85, 14.69], [1.32, 4.25, 16.65], [2.77, 5.59, 16.66], [-0.01, 2.79, 16.66], [4.11, 4.25, 16.66], [1.33, 1.46, 16.66], [4.13, 1.45, 16.66], [5.57, 0.02, 18.63], [2.77, 2.8, 18.63], [5.52, 2.84, 18.63], [2.75, 0.06, 18.63], [4.15, 1.43, 20.64], [5.57, 2.83, 20.53], [2.78, 0.03, 20.56], [1.34, 1.45, 20.59], [4.13, 4.24, 20.64], [1.34, 4.22, 20.59], [2.72, 2.83, 22.55], [0.03, 0.04, 22.55], [2.64, 0.04, 22.59], [0.04, 2.84, 22.59], [1.33, 4.25, 24.7], [2.95, 0.03, 24.48], [5.42, 2.83, 24.42], [4.18, 4.25, 24.38], [1.35, 1.44, 24.69], [4.2, 1.42, 24.39], [4.26, 2.83, 37.98], [0.53, 1.45, 36.88], [2.5, 2.85, 36.19], [5.28, 1.46, 34.59], [3.34, 2.85, 33.78], [1.46, 1.45, 32.9], [4.25, 2.85, 31.45], [0.56, 1.45, 30.56], [2.5, 2.86, 29.77], [5.23, 1.38, 28.21], [3.43, 2.85, 27.48], [1.47, 1.54, 26.56], [4.28, 0.04, 37.98], [0.52, 4.24, 36.88], [2.51, 0.06, 36.19], [5.27, 4.25, 34.59], [3.36, 0.05, 33.78], [1.45, 4.24, 32.9], [4.26, 0.05, 31.45], [0.55, 4.25, 30.56], [2.51, 0.06, 29.76], [5.21, 4.33, 28.22], [3.25, 0.05, 27.36], [1.46, 4.14, 26.58]], "relaxed_positions_A": [[2.77, 2.82, 6.82], [0.0, 0.01, 7.11], [2.72, 0.03, 6.83], [5.54, 2.87, 6.83], [1.34, 4.23, 8.77], [2.79, 0.01, 8.73], [-0.01, 2.8, 8.73], [4.12, 4.24, 8.75], [1.35, 1.45, 8.76], [4.15, 1.43, 8.74], [5.57, 0.02, 10.78], [2.78, 2.81, 10.78], [5.51, 2.84, 10.76], [2.75, 0.06, 10.76], [4.13, 1.45, 12.71], [-0.01, 2.79, 12.71], [2.77, 5.59, 12.71], [1.33, 1.46, 12.71], [4.11, 4.25, 12.71], [1.32, 4.25, 12.72], [2.76, 2.82, 14.69], [5.58, 0.01, 14.69], [2.74, 0.05, 14.69], [5.53, 2.85, 14.69], [1.32, 4.25, 16.65], [2.77, 5.59, 16.66], [-0.01, 2.79, 16.66], [4.11, 4.25, 16.66], [1.33, 1.46, 16.66], [4.13, 1.45, 16.66], [5.57, 0.02, 18.63], [2.77, 2.8, 18.63], [5.52, 2.84, 18.63], [2.75, 0.06, 18.63], [4.16, 1.44, 20.65], [5.57, 2.82, 20.55], [2.77, 0.02, 20.58], [1.36, 1.45, 20.58], [4.15, 4.25, 20.65], [1.35, 4.23, 20.59], [2.74, 2.83, 22.56], [0.04, 0.04, 22.55], [2.65, 0.04, 22.61], [0.06, 2.84, 22.61], [1.35, 4.25, 24.69], [2.96, 0.03, 24.5], [5.45, 2.84, 24.43], [4.2, 4.25, 24.4], [1.36, 1.42, 24.68], [4.22, 1.42, 24.4], [4.22, 2.83, 37.96], [0.49, 1.44, 36.86], [2.45, 2.85, 36.17], [5.24, 1.46, 34.57], [3.3, 2.85, 33.77], [1.42, 1.45, 32.88], [4.23, 2.84, 31.44], [0.53, 1.44, 30.54], [2.45, 2.86, 29.78], [5.16, 1.37, 28.2], [3.37, 2.84, 27.47], [1.41, 1.54, 26.56], [4.23, 0.04, 37.96], [0.47, 4.24, 36.86], [2.47, 0.05, 36.17], [5.22, 4.25, 34.57], [3.31, 0.05, 33.77], [1.4, 4.24, 32.88], [4.23, 0.05, 31.45], [0.51, 4.25, 30.54], [2.48, 0.06, 29.76], [5.14, 4.33, 28.21], [3.17, 0.05, 27.33], [1.4, 4.13, 26.57]], "largest_force_eV_per_A": 0.045}, "notes_on_the_results": {"warnings": ["The Fermi level has reached r²SCAN's own conduction band, whose carriers hold it back, so the barriers are less sure. The edges are read just behind the relaxed atoms."]}, "run_times": ["structure search with the learned potential PET-MAD and D3 (74 atoms): 274 s on 16 vCPUs (AMD EPYC).", "r²SCAN+rVV10 potentials and edges of a bulk crystal in our DFT code (10 atoms): 10 s on 16 vCPUs (AMD EPYC).", "HSE06 band edges of a bulk crystal in our DFT code (10 atoms): 11 s on 16 vCPUs (AMD EPYC).", "r²SCAN+rVV10 relaxation of a slab in our DFT code, 5 runs (24 to 74 atoms): 41 to 490 s each on 16 vCPUs (AMD EPYC, Intel Xeon).", "r²SCAN+rVV10 single point of a slab in our DFT code, 5 runs (24 to 74 atoms): 44 to 286 s each on 16 vCPUs (Intel Xeon)."]}